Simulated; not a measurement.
{"material": "amorphous Si₇₄Sc₂₆ oxynitride with 27% N", "family": "silicate, aluminate and oxynitride glasses", "design": {"Al": 0, "Mg": 0, "Sr": 0, "La": 0, "Y": 0, "Sc": 26, "Ta": 0, "Ti": 0, "nitrogen": 27}, "nominal_atomic_percent": {"Si": 27.95, "Sc": 9.82, "O": 45.43, "N": 16.8}, "method": "One small cell of this glass, which a learned potential quenched from the melt. r²SCAN in the DFT code relaxed the atoms without spin, in a cell whose volume the potential had set, and HSE06 was run on the result. A gap lies between a cell's highest filled and lowest empty levels at Γ, so tail and defect states count. The formation energy is from the elements' crystals and O₂ and N₂ molecules, with no correction. The quench is many orders of magnitude faster than any real melt's, and the glass has no hydrogen or pores, so a deposited film may be denser or lighter. This composition may crystallise, unmix or lose nitrogen when it is really melted.", "check_against_measurements": "None of these values has been checked against measurements.", "atoms_in_the_cell": {"N": 12, "O": 36, "Sc": 8, "Si": 21}, "shows_crystalline_order": false, "formation_energy_ev_per_atom": -2.588, "r2scan_gap_ev": 3.277, "hse06_gap_ev": 4.395, "relaxation": {"converged": true, "steps": 10, "energy_change_ev": -0.181, "largest_force_left_ev_per_angstrom": 0.024}, "structure_from_the_learned_potential": {"cubic_cell_side_angstrom": 9.989, "positions_angstrom": {"N": [[3.738, 4.542, 6.012], [4.475, 6.484, 0.882], [5.17, 0.633, 1.851], [3.775, 1.432, 6.483], [9.719, 1.772, 0.097], [4.475, 6.101, 3.627], [1.509, 2.607, 5.386], [5.37, 3.786, 0.59], [9.733, 1.116, 6.906], [1.525, 5.745, 7.166], [6.943, 1.74, 9.793], [6.209, 8.099, 2.567]], "O": [[9.132, 6.607, 8.415], [1.485, 7.22, 9.575], [7.016, 2.61, 2.357], [1.988, 1.194, 1.982], [5.023, 9.864, 4.484], [4.007, 6.948, 7.656], [1.867, 2.199, 8.244], [6.659, 7.488, 8.345], [5.935, 3.515, 7.88], [6.724, 5.434, 2.267], [3.499, 4.78, 8.854], [2.008, 6.73, 2.233], [6.518, 1.392, 6.152], [8.092, 9.066, 5.411], [9.868, 7.206, 5.481], [5.761, 6.615, 5.94], [2.409, 7.214, 4.924], [3.862, 2.656, 3.989], [1.07, 5.07, 4.486], [0.658, 4.745, 9.488], [2.578, 9.82, 8.751], [0.645, 9.632, 4.744], [6.262, 4.302, 4.962], [5.414, 9.182, 6.944], [2.895, 4.152, 1.309], [3.6, 8.518, 2.767], [9.516, 1.855, 4.157], [0.289, 3.624, 2.728], [4.315, 1.762, 9.177], [8.154, 4.055, 0.58], [9.183, 3.872, 5.648], [9.026, 8.156, 3.11], [7.899, 0.149, 1.886], [8.747, 9.169, 8.61], [8.09, 7.696, 0.672], [8.522, 3.277, 8.116]], "Sc": [[1.093, 4.991, 1.479], [0.553, 0.478, 8.756], [7.907, 0.121, 6.994], [0.414, 3.321, 7.438], [3.621, 2.196, 2.078], [2.943, 7.966, 0.633], [7.239, 3.362, 6.358], [0.128, 1.599, 2.096]], "Si": [[8.132, 7.717, 9.035], [0.288, 3.571, 4.428], [3.255, 2.843, 5.459], [5.134, 0.514, 5.955], [9.391, 8.522, 4.668], [7.806, 8.484, 2.076], [5.63, 2.719, 9.214], [3.273, 5.467, 7.405], [3.177, 1.247, 8.134], [6.824, 4.017, 1.517], [4.066, 4.898, 0.398], [6.695, 1.23, 1.472], [5.503, 6.526, 2.282], [5.466, 7.549, 7.215], [8.418, 2.702, 9.636], [0.427, 1.161, 5.368], [5.056, 9.351, 2.949], [3.06, 7.057, 3.448], [0.682, 6.146, 8.665], [1.189, 6.289, 5.529], [5.063, 5.34, 5.095]]}}, "structure_relaxed_by_dft": {"cubic_cell_side_angstrom": 9.989, "positions_angstrom": {"N": [[3.744, 4.557, 6.041], [4.474, 6.487, 0.881], [5.144, 0.637, 1.866], [3.801, 1.46, 6.483], [9.718, 1.731, 0.126], [4.46, 6.082, 3.623], [1.518, 2.585, 5.366], [5.366, 3.795, 0.573], [9.781, 1.065, 6.877], [1.522, 5.752, 7.199], [6.922, 1.74, 9.776], [6.201, 8.087, 2.578]], "O": [[9.158, 6.618, 8.432], [1.509, 7.35, 9.533], [7.011, 2.602, 2.328], [1.979, 1.191, 2.032], [5.02, 9.849, 4.496], [4.028, 6.932, 7.696], [1.866, 2.241, 8.201], [6.676, 7.481, 8.314], [5.93, 3.522, 7.852], [6.715, 5.422, 2.254], [3.46, 4.77, 8.885], [2.003, 6.755, 2.246], [6.537, 1.372, 6.145], [8.106, 9.052, 5.409], [9.866, 7.17, 5.447], [5.731, 6.641, 5.914], [2.41, 7.198, 4.939], [3.863, 2.713, 3.992], [1.105, 5.045, 4.473], [0.688, 4.869, 9.636], [2.589, 9.871, 8.726], [0.636, 9.608, 4.66], [6.245, 4.307, 4.95], [5.391, 9.186, 6.959], [2.916, 4.161, 1.371], [3.599, 8.514, 2.771], [9.516, 1.865, 4.182], [0.255, 3.602, 2.74], [4.287, 1.807, 9.182], [8.141, 4.043, 0.538], [9.198, 3.889, 5.66], [9.007, 8.135, 3.086], [7.869, 0.133, 1.875], [8.748, 9.177, 8.602], [8.068, 7.695, 0.652], [8.54, 3.208, 8.093]], "Sc": [[1.121, 4.982, 1.59], [0.572, 0.469, 8.751], [7.949, 0.133, 6.984], [0.39, 3.266, 7.333], [3.6, 2.212, 2.105], [2.979, 7.939, 0.654], [7.221, 3.363, 6.339], [0.112, 1.585, 2.118]], "Si": [[8.138, 7.732, 9.011], [0.283, 3.539, 4.432], [3.258, 2.855, 5.472], [5.147, 0.515, 5.963], [9.39, 8.496, 4.647], [7.786, 8.477, 2.057], [5.62, 2.734, 9.192], [3.266, 5.47, 7.437], [3.175, 1.289, 8.121], [6.825, 4.007, 1.486], [4.056, 4.89, 0.411], [6.672, 1.221, 1.449], [5.498, 6.515, 2.295], [5.462, 7.556, 7.209], [8.427, 2.666, 9.627], [0.453, 1.122, 5.331], [5.054, 9.352, 2.958], [3.064, 7.061, 3.466], [0.71, 6.192, 8.72], [1.197, 6.258, 5.539], [5.049, 5.346, 5.104]]}}, "run_times": ["a learned potential's quench at 7 K/ps in LAMMPS, 4 melts to a run, 4 runs (400 to 402 atoms): 4,187 to 5,586 s each on 4 vCPUs (AMD EPYC).", "a learned potential's quench of 6 small cells in LAMMPS (82 atoms): 287 s on 4 vCPUs (AMD EPYC).", "r²SCAN relaxation, 6 runs (77 to 82 atoms): 43 to 112 s each on 16 vCPUs (Intel Xeon).", "r²SCAN single point, 6 runs (77 to 82 atoms): 7 to 16 s each on 16 vCPUs (Intel Xeon).", "HSE06 single point, 6 runs (77 to 82 atoms): 21 to 35 s each on 16 vCPUs (Intel Xeon)."]}